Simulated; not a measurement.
{"material": "P2₁/c ZnAs₂(100) on R-3 SbI₃(01-12)", "family": "junctions of semiconductors and insulators", "design": {"substrate": "SbI3", "film": "ZnAs2", "fit": 1}, "method": "One abrupt interface between two stoichiometric slabs in vacuum, at 0 K, with the film strained to the substrate. Indices are on the axes of each space group's standard setting. Each crystal was relaxed beforehand in r²SCAN+rVV10 in VASP. The learned potential PET-MAD ranked its faces and endings, and with D3 chose the arrangement, and but for magnetic metals and some other magnets set the film's thinning and inner displacements and each slab's far face, which DFT holds as they are. r²SCAN+rVV10 in our DFT code (PAW, 480 eV, dipole correction) relaxed up to 6 Å on each side of the interface, and the same atoms of each slab alone, for up to three pairs of endings. The values are those of the pair with the highest work of separation less the cost of its two cuts, which is the potential's less what the bare slabs gain in DFT. Band edges are those of the unstrained bulk crystals in HSE06, plus any spin–orbit shift from r²SCAN in VASP, lined up by the atoms' potentials in each slab's middle, and followed to the interface along any field there.", "check_against_measurements": {"summary": "The valence offsets were compared with published measurements on 103 pairs, whatever face was measured, and the conduction offsets on 40, many of them derived from measured gaps. They were 0.91 and 0.93 eV off (root mean square). Half of the valence offsets were within 0.38 eV, but 19 missed by over 1 eV, and the worst by 3.9 eV. Sorted afterwards, those with a face that is said to be made neutral by a partly filled plane, or with a warning of a field, did no better than predicting no change, and those with a gap of over 6 eV were about 1.2 eV off. The work and the dipole are unchecked. About a fifth of the library was added after this comparison: most of its magnets, ordered alloys and semimetals, every crystal of over 24 atoms, and those with Pr, Nd or a noble gas.", "properties": {"valence offset": {"bar": "missed, with a mean error in a change of 0.92 eV, against a bar of 0.35 and 1.76 for predicting no change", "least_change_taken_as_resolved": "0.95 eV"}, "conduction offset": {"bar": "missed, with a mean error in a change of 0.70 eV, against a bar of 0.35 and 1.42 for predicting no change", "least_change_taken_as_resolved": "0.95 eV"}}}, "known_limit": "Our DFT code often warns that a k-mesh, which is shifted off Γ, lacks the crystal's symmetry. For 107 bulk crystals with that warning, the HSE06 gaps were within 0.1 eV of VASP's. Its effect on the slabs is untested.", "warnings": ["Nothing tests how far the two crystals would react in time, or whether this interface could be grown. Other faces, endings or oxygen contents can give very different values."], "substrate": {"formula": "SbI3", "space_group": "R-3", "lattice_lengths_A": [7.431, 7.431, 20.74], "face": "(01-12)", "cells_in_the_ending": 1, "outer_planes_before_relaxing": "I₂, Sb at 0.9 Å, I₂ at 1.8 Å, Sb at 2.7 Å", "on_the_relaxed_bare_face": "each element's outermost atom lies at a depth of 0.0 Å for I and 1.0 Å for Sb", "hse06_gap_eV": 2.19, "r2scan_rvv10_gap_without_spin_orbit_coupling_eV": 2.27, "spin_orbit_coupling_included": true, "bare_ionisation_energy_eV": 6.17, "bare_electron_affinity_eV": 3.99}, "film": {"formula": "ZnAs2", "space_group": "P2_1/c", "lattice_lengths_A": [9.262, 7.651, 7.978], "face": "(100)", "cells_in_the_ending": 1, "outer_planes_before_relaxing": "Zn₂As₂, As₄ at 1.3 Å, Zn₂As₂ at 2.8 Å", "on_the_relaxed_bare_face": "each element's outermost atom lies at a depth of 0.0 Å for As and 0.5 Å for Zn", "note": "The lattice lengths are the unstrained crystal's, and the bare levels the strained film's.", "hse06_gap_eV": 0.88, "r2scan_rvv10_gap_without_spin_orbit_coupling_eV": 0.49, "spin_orbit_coupling_included": true, "bare_ionisation_energy_eV": 4.61, "bare_electron_affinity_eV": 3.73}, "fit": "1 cell of ZnAs₂(100) on 1 of SbI₃(01-12), with [010] along [2-1-10], in 60.5 Å² and 104 atoms; the film is strained by +2.0% and −2.9% in the plane and +0.5% along its normal", "values": {"valence_offset_eV": 1.25, "conduction_offset_eV": -0.06, "work_of_separation_J_per_m2": 0.53, "shortest_distance_across_A": 2.74, "interface_dipole_eV": -0.31, "alignment": "between types I and II, as the two conduction edges are nearly level"}, "standard_errors": {}, "definitions": {"valence_offset_eV": "The film's valence edge less the substrate's.", "conduction_offset_eV": "The film's conduction edge less the substrate's.", "work_of_separation_J_per_m2": "The energy to part the interface into two relaxed slabs, with the film still strained.", "shortest_distance_across_A": "The shortest distance between an atom of the substrate and one of the film.", "interface_dipole_eV": "How far joining raises the film's levels against the substrate's, from where a common vacuum level puts them."}, "search": ["the learned potential PET-MAD, with D3's dispersion, relaxed 32 placings, and has a work of separation of 0.55 J/m² for this one", "SbI₃ ends, before relaxing and in one cell of its face, in I₂, Sb at 0.9 Å, I₂ at 1.8 Å, Sb at 2.7 Å", "ZnAs₂ ends, before relaxing and in one cell of its face, in Zn₂As₂, As₄ at 1.3 Å, Zn₂As₂ at 2.8 Å"], "other_endings": [], "bonding": "shortest distance across 2.74 Å (Zn–I, the film's atom first); contacts within 1.17 times their covalent radii and 0.7 Å of both atoms' shortest: Zn–I 3.3 per nm² at 2.74–2.82 Å, As–Sb 1.7 per nm² at 2.78 Å", "structure": {"cell_A": [[7.431, 0.0, 0.0], [0.0, 8.137, 0.0], [0.0, 0.0, 60.48]], "symbols": "I I Sb I I Sb I I I I Sb I I Sb I I I I Sb I I Sb I I I I Sb I I Sb I I Zn Zn As As As As As As Zn Zn As As As As Zn Zn As As As As As As Zn Zn Zn Zn As As As As As As Zn Zn As As As As Zn Zn As As As As As As Zn Zn Zn Zn As As As As As As Zn Zn As As As As Zn Zn As As As As As As Zn Zn", "substrate_atoms": 32, "positions_from_the_learned_potential_A": [[2.57, 1.27, 6.68], [1.2, 5.22, 6.76], [0.17, 7.6, 7.7], [6.17, 2.47, 8.51], [5.01, 6.4, 8.54], [3.89, 1.03, 9.33], [2.51, 3.52, 10.31], [1.17, 7.47, 10.3], [6.19, 4.68, 12.16], [4.92, 0.53, 12.2], [3.72, 3.13, 13.08], [2.44, 5.78, 13.94], [1.28, 1.66, 14.02], [0.0, 4.31, 14.87], [6.23, 6.91, 15.76], [4.95, 2.76, 15.79], [2.48, 8.08, 17.63], [1.2, 3.92, 17.66], [0.0, 6.52, 18.55], [6.16, 1.04, 19.4], [4.99, 5.05, 19.48], [3.72, 7.71, 20.34], [2.51, 2.17, 21.22], [1.24, 6.15, 21.26], [6.21, 3.35, 23.0], [4.99, 7.36, 23.14], [3.85, 1.86, 23.84], [2.63, 4.43, 25.08], [1.41, 0.35, 25.12], [0.17, 2.98, 25.91], [6.62, 5.7, 26.64], [5.03, 1.45, 26.72], [4.94, 0.26, 53.26], [6.65, 4.33, 53.26], [4.29, 4.31, 53.8], [7.3, 0.25, 53.8], [3.94, 6.32, 52.39], [0.21, 2.25, 52.39], [3.97, 2.34, 52.35], [0.18, 6.41, 52.35], [2.07, 2.29, 50.85], [2.08, 6.36, 50.85], [5.76, 6.37, 50.77], [5.83, 2.31, 50.77], [2.11, 0.26, 49.55], [2.05, 4.33, 49.55], [5.81, 4.34, 49.46], [5.78, 0.27, 49.46], [3.89, 4.38, 47.98], [0.27, 0.31, 47.98], [3.9, 0.22, 47.95], [0.25, 4.29, 47.95], [3.43, 2.31, 46.7], [0.73, 6.38, 46.7], [3.18, 6.36, 46.62], [0.98, 2.29, 46.62], [4.69, 2.31, 44.63], [6.9, 6.38, 44.63], [4.45, 6.36, 44.55], [7.15, 2.29, 44.55], [3.96, 0.31, 43.3], [0.19, 4.38, 43.3], [3.99, 4.29, 43.27], [0.16, 0.22, 43.27], [2.08, 4.33, 41.76], [2.08, 0.26, 41.76], [5.76, 0.27, 41.7], [5.83, 4.34, 41.7], [2.1, 2.29, 40.45], [2.05, 6.36, 40.45], [5.8, 6.38, 40.39], [5.79, 2.31, 40.39], [3.89, 6.42, 38.89], [0.27, 2.35, 38.89], [3.9, 2.25, 38.86], [0.25, 6.32, 38.86], [3.43, 4.35, 37.61], [0.73, 0.28, 37.61], [3.18, 0.26, 37.53], [0.98, 4.32, 37.53], [4.69, 4.35, 35.54], [6.9, 0.28, 35.54], [4.45, 0.26, 35.45], [7.15, 4.33, 35.45], [3.96, 2.35, 34.21], [0.19, 6.42, 34.21], [3.99, 6.33, 34.17], [0.16, 2.26, 34.18], [2.06, 6.35, 32.7], [2.09, 2.27, 32.7], [5.76, 2.32, 32.6], [5.85, 6.39, 32.6], [2.21, 4.32, 31.43], [1.89, 0.24, 31.4], [5.77, 0.29, 31.29], [5.83, 4.36, 31.29], [3.79, 0.16, 29.93], [0.38, 4.36, 29.9], [3.97, 4.43, 29.76], [0.18, 0.29, 29.67], [3.47, 6.42, 28.38], [0.94, 2.39, 28.54], [3.39, 2.27, 28.76], [1.02, 6.34, 28.53]], "relaxed_positions_A": [[2.57, 1.27, 6.68], [1.2, 5.22, 6.76], [0.17, 7.6, 7.7], [6.17, 2.47, 8.51], [5.01, 6.4, 8.54], [3.89, 1.03, 9.33], [2.51, 3.52, 10.31], [1.17, 7.47, 10.3], [6.19, 4.68, 12.16], [4.92, 0.53, 12.2], [3.72, 3.13, 13.08], [2.44, 5.78, 13.94], [1.28, 1.66, 14.02], [0.0, 4.31, 14.87], [6.23, 6.91, 15.76], [4.95, 2.76, 15.79], [2.48, 8.08, 17.63], [1.2, 3.92, 17.66], [0.0, 6.52, 18.55], [6.16, 1.04, 19.4], [4.99, 5.05, 19.48], [3.72, 7.71, 20.34], [2.51, 2.17, 21.22], [1.24, 6.15, 21.26], [6.22, 3.33, 22.99], [4.99, 7.33, 23.1], [3.87, 1.86, 23.88], [2.69, 4.42, 25.13], [1.47, 0.32, 25.14], [0.19, 2.96, 25.95], [6.65, 5.69, 26.59], [5.06, 1.41, 26.68], [4.94, 0.27, 53.29], [6.65, 4.34, 53.29], [4.29, 4.32, 53.83], [7.3, 0.25, 53.83], [3.94, 6.32, 52.42], [0.21, 2.26, 52.42], [3.96, 2.34, 52.38], [0.18, 6.41, 52.38], [2.07, 2.3, 50.88], [2.08, 6.36, 50.88], [5.76, 6.38, 50.8], [5.82, 2.31, 50.81], [2.11, 0.26, 49.59], [2.04, 4.33, 49.58], [5.81, 4.34, 49.5], [5.77, 0.28, 49.5], [3.88, 4.38, 48.01], [0.27, 0.31, 48.01], [3.9, 0.22, 47.98], [0.25, 4.29, 47.98], [3.43, 2.31, 46.74], [0.73, 6.38, 46.74], [3.18, 6.36, 46.65], [0.97, 2.29, 46.65], [4.69, 2.32, 44.66], [6.9, 6.38, 44.66], [4.44, 6.36, 44.58], [7.14, 2.29, 44.58], [3.96, 0.31, 43.34], [0.19, 4.39, 43.34], [3.99, 4.3, 43.3], [0.16, 0.22, 43.3], [2.07, 4.33, 41.8], [2.08, 0.26, 41.8], [5.76, 0.28, 41.74], [5.82, 4.35, 41.74], [2.1, 2.3, 40.49], [2.05, 6.37, 40.48], [5.8, 6.38, 40.42], [5.79, 2.31, 40.43], [3.88, 6.42, 38.92], [0.27, 2.35, 38.92], [3.9, 2.26, 38.89], [0.25, 6.33, 38.89], [3.43, 4.35, 37.64], [0.73, 0.28, 37.64], [3.18, 0.26, 37.56], [0.97, 4.33, 37.56], [4.69, 4.35, 35.57], [6.9, 0.29, 35.57], [4.44, 0.26, 35.49], [7.14, 4.33, 35.49], [3.96, 2.35, 34.24], [0.19, 6.42, 34.24], [3.99, 6.33, 34.21], [0.16, 2.26, 34.21], [2.06, 6.35, 32.7], [2.08, 2.27, 32.7], [5.75, 2.31, 32.65], [5.84, 6.38, 32.65], [2.21, 4.32, 31.42], [1.91, 0.25, 31.38], [5.77, 0.28, 31.34], [5.82, 4.35, 31.35], [3.82, 0.16, 29.92], [0.35, 4.37, 29.91], [3.98, 4.46, 29.76], [0.18, 0.28, 29.69], [3.48, 6.43, 28.36], [0.93, 2.4, 28.57], [3.4, 2.29, 28.78], [1.03, 6.34, 28.54]], "largest_force_eV_per_A": 0.049}, "run_times": ["structure search with the learned potential PET-MAD and D3 (104 atoms): 266 s on 16 vCPUs (Intel Xeon).", "r²SCAN+rVV10 potentials and edges of a bulk crystal in our DFT code, 2 runs (8 to 24 atoms): 7 to 14 s each on 16 vCPUs (AMD EPYC).", "HSE06 band edges of a bulk crystal in our DFT code (8 atoms): 41 s on 16 vCPUs (Intel Xeon).", "HSE06 band edges of a bulk crystal in our DFT code (24 atoms): 10 s on 60 vCPUs (AMD EPYC).", "r²SCAN+rVV10 relaxation of a slab in our DFT code, 3 runs (32 to 104 atoms): 20 to 248 s each on 16 vCPUs (AMD EPYC).", "r²SCAN+rVV10 single point of a slab in our DFT code, 3 runs (32 to 104 atoms): 75 to 431 s each on 16 vCPUs (AMD EPYC, Intel Xeon)."]}